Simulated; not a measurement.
{"formula": "CaY2RhO6", "space_group": "P2_1/c", "property": "magnetic ground state among collinear orders", "method": {"name": "r²SCAN", "program": "dft", "known_error": "On insulators without a U in our tests, it told rightly whether a magnet has a net moment or is an antiferromagnet in 124 of 135, missed measured ordered moments by 0.4 μB on average, and gave an order to 9 of 22 that really have none. Its competing phases and elements may have used one too. Put on one zero, their energies agreed within 0.13 meV per atom in nine of ten, but about one magnetic run in fifty ended in another state."}, "notes": ["The moments are spins alone, and a site's is that within a sphere whose radius is about 0.4 of its atom's shortest bond. That holds only a third to three quarters of a 4d or 5d ion's spin.", "A label such as O1 counts that element's sites, in the structure's order."], "caution": "Some of these results are doubtful; see the notes after them.", "values": {"magnetic_order": "ferromagnetic", "kind_of_order_is_decided_in_this_method": false, "net_moment_μB_per_formula_unit": 1.0, "magnetisation_T": 0.093, "site_moments_μB": {"Rh": 0.54, "O1": 0.09, "O3": 0.05}, "list_of_orders": [{"order": "parallel spins", "energy_meV_per_magnetic_atom": 0}, {"order": "spins opposed in all of the Rh–Rh pairs at 5.43 Å, none at 5.60 Å and none at 5.83 Å", "energy_meV_per_magnetic_atom": 0.9}, {"order": "spins opposed in all of the Rh–Rh pairs at 5.43 Å, half at 5.60 Å and all at 5.83 Å", "energy_meV_per_magnetic_atom": 3.0}, {"order": "spins opposed in all of the Rh–Rh pairs at 5.43 Å, half at 5.60 Å and none at 5.83 Å", "energy_meV_per_magnetic_atom": 3.4}]}, "structure": {"cell": {"a": 5.428, "b": 5.831, "c": 9.625, "beta": 124.66}, "sites": [["Y", "4e", 0.2217, 0.0675, 0.7454], ["Ca", "2a", 0, 0, 0], ["Rh", "2d", 0.5, 0, 0.5], ["O", "4e", 0.1445, 0.1768, 0.4404], ["O", "4e", 0.243, 0.7086, 0.4158], ["O", "4e", 0.4122, 0.0709, 0.2719]], "relaxed_in": "r²SCAN", "starting_structure": "a guess, made by putting other elements into a known structure and scaling its cell"}, "ground_state": {"method": "r²SCAN", "program": "dft", "energy_above_hull_meV_per_atom": 82}, "notes_on_the_results": {"notes": ["By their coarse meshes of k-points, the list's energies can be several meV off.", "The crystal's relaxation moved far from the starting structure.", "The magnetic order is undecided, since the lowest states are too close to rank with confidence. One of them has opposed spins and no net moment, and the values are for another.", "This is the lowest state found from nine collinear starts. The list's distances and energies, per Rh, are from rougher runs with fewer k-points, on the structure relaxed from parallel spins. With the full k-points, and relaxed only where that promised a gain, the best other state lies 0.9 meV per Rh higher. The gap depends on the order: in r²SCAN and on the same k-points, another state, with opposed spins and no net moment, has a gap of 0.28 eV. The list leaves out further states, from +3.6 up.", "Without a U, the gap in r²SCAN of a compound with moments on an open d shell can be several times too narrow.", "The ground state leaves out spin–orbit coupling, which is strong on Rh, and can change or remove the moments, and with them the order and any gap."]}}